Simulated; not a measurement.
{"material": "amorphous Si₈₅Al₈Ti₇ oxide", "family": "silicate, aluminate and oxynitride glasses", "design": {"Al": 8, "Mg": 0, "Sr": 0, "La": 0, "Y": 0, "Sc": 0, "Ta": 0, "Ti": 7, "nitrogen": 0}, "nominal_atomic_percent": {"Si": 28.72, "Al": 2.7, "Ti": 2.37, "O": 66.22}, "method": "One small cell of this glass, which a learned potential quenched from the melt. r²SCAN in the DFT code relaxed the atoms without spin, in a cell whose volume the potential had set, and HSE06 was run on the result. A gap lies between a cell's highest filled and lowest empty levels at Γ, so tail and defect states count. The formation energy is from the elements' crystals and O₂ and N₂ molecules, with no correction. The quench is many orders of magnitude faster than any real melt's, and the glass has no hydrogen or pores, so a deposited film may be denser or lighter. This composition may crystallise or unmix when it is really melted.", "check_against_measurements": "None of these values has been checked against measurements.", "atoms_in_the_cell": {"Al": 2, "O": 53, "Si": 23, "Ti": 2}, "shows_crystalline_order": false, "formation_energy_ev_per_atom": -2.936, "r2scan_gap_ev": 4.348, "hse06_gap_ev": 5.684, "relaxation": {"converged": true, "steps": 8, "energy_change_ev": -0.103, "largest_force_left_ev_per_angstrom": 0.02}, "structure_from_the_learned_potential": {"cubic_cell_side_angstrom": 10.71, "positions_angstrom": {"Al": [[6.45, 0.32, 4.745], [0.962, 5.014, 5.744]], "O": [[4.124, 4.034, 0.288], [1.437, 1.339, 10.441], [0.798, 5.717, 4.212], [1.746, 9.829, 4.477], [6.169, 1.333, 3.443], [4.412, 3.685, 2.886], [9.525, 1.333, 10.301], [6.508, 4.431, 6.356], [6.322, 5.687, 0.076], [4.635, 5.565, 4.731], [1.422, 10.444, 1.936], [0.122, 7.716, 8.789], [0.29, 5.695, 1.671], [4.709, 8.495, 0.29], [3.84, 1.72, 7.623], [6.373, 10.35, 1.457], [8.01, 1.796, 1.634], [6.641, 6.936, 5.941], [10.249, 10.303, 5.852], [7.363, 8.995, 7.353], [5.791, 4.116, 8.882], [10.381, 3.982, 6.313], [2.777, 2.082, 1.736], [5.068, 8.187, 8.439], [5.396, 1.995, 1.061], [6.439, 2.066, 7.299], [6.995, 7.858, 1.508], [10.444, 5.0, 8.683], [1.609, 1.096, 6.305], [9.302, 6.37, 10.454], [8.237, 5.626, 1.97], [2.424, 3.966, 6.131], [7.901, 10.21, 4.64], [2.466, 3.819, 8.653], [4.496, 5.896, 7.181], [5.61, 10.703, 8.531], [1.536, 6.214, 6.93], [9.0, 8.014, 5.516], [8.586, 6.703, 7.832], [8.365, 3.528, 8.09], [5.263, 0.194, 5.937], [1.653, 9.209, 7.033], [2.891, 5.796, 2.636], [3.958, 6.189, 9.665], [9.451, 3.808, 0.58], [7.056, 9.102, 9.948], [10.095, 9.365, 3.414], [2.543, 8.478, 9.391], [0.396, 10.293, 8.949], [5.576, 5.985, 2.492], [1.396, 7.885, 2.652], [0.14, 2.319, 8.298], [0.023, 1.931, 1.864]], "Si": [[5.055, 4.969, 10.068], [9.4, 2.237, 0.956], [6.52, 1.192, 1.894], [9.797, 6.483, 8.914], [6.812, 6.26, 1.525], [6.787, 3.574, 7.701], [9.547, 5.374, 1.015], [1.437, 1.263, 1.363], [5.233, 0.993, 7.33], [1.17, 10.306, 5.927], [4.326, 5.269, 3.19], [4.027, 7.865, 9.645], [1.326, 6.263, 2.812], [0.996, 9.379, 3.101], [4.14, 2.924, 1.481], [6.258, 8.983, 0.643], [9.955, 3.701, 7.829], [1.187, 8.905, 8.555], [6.296, 9.258, 8.53], [0.173, 1.1, 9.452], [9.294, 9.471, 4.836], [7.918, 7.624, 6.66], [5.577, 5.72, 6.016]], "Ti": [[2.259, 2.52, 7.289], [2.858, 5.293, 7.66]]}}, "structure_relaxed_by_dft": {"cubic_cell_side_angstrom": 10.71, "positions_angstrom": {"Al": [[6.467, 0.329, 4.731], [0.998, 5.014, 5.756]], "O": [[4.151, 4.056, 0.281], [1.418, 1.294, 10.45], [0.799, 5.755, 4.248], [1.75, 9.827, 4.505], [6.143, 1.305, 3.415], [4.405, 3.678, 2.859], [9.509, 1.322, 10.321], [6.54, 4.428, 6.354], [6.326, 5.739, 0.045], [4.668, 5.515, 4.707], [1.438, 10.456, 1.976], [0.085, 7.709, 8.785], [0.264, 5.715, 1.71], [4.697, 8.464, 0.279], [3.913, 1.843, 7.568], [6.35, 10.358, 1.404], [7.999, 1.799, 1.637], [6.643, 6.93, 5.921], [10.255, 10.301, 5.868], [7.316, 8.994, 7.332], [5.809, 4.114, 8.88], [10.477, 3.925, 6.349], [2.772, 2.092, 1.703], [5.002, 8.229, 8.418], [5.393, 2.0, 1.037], [6.515, 2.056, 7.293], [6.998, 7.881, 1.509], [10.43, 5.001, 8.702], [1.643, 1.061, 6.359], [9.288, 6.373, 10.472], [8.212, 5.632, 1.97], [2.501, 4.002, 6.121], [7.911, 10.215, 4.637], [2.415, 3.801, 8.618], [4.5, 5.861, 7.156], [5.583, 0.02, 8.526], [1.548, 6.183, 6.977], [9.006, 8.02, 5.549], [8.559, 6.702, 7.844], [8.391, 3.55, 8.091], [5.292, 0.216, 5.929], [1.639, 9.172, 7.044], [2.874, 5.781, 2.658], [3.95, 6.178, 9.626], [9.452, 3.812, 0.612], [7.015, 9.077, 9.911], [10.11, 9.349, 3.443], [2.502, 8.439, 9.409], [0.368, 10.278, 8.952], [5.543, 6.0, 2.439], [1.414, 7.897, 2.665], [0.127, 2.298, 8.332], [0.021, 1.921, 1.864]], "Si": [[5.084, 4.981, 10.054], [9.396, 2.233, 0.968], [6.512, 1.187, 1.868], [9.77, 6.471, 8.926], [6.802, 6.284, 1.509], [6.818, 3.581, 7.698], [9.536, 5.383, 1.035], [1.434, 1.254, 1.367], [5.266, 1.031, 7.311], [1.172, 10.294, 5.955], [4.322, 5.258, 3.169], [4.004, 7.86, 9.636], [1.321, 6.279, 2.839], [1.004, 9.384, 3.13], [4.141, 2.925, 1.456], [6.241, 8.975, 0.616], [9.987, 3.686, 7.854], [1.158, 8.888, 8.558], [6.25, 9.267, 8.503], [0.151, 1.082, 9.467], [9.3, 9.473, 4.853], [7.902, 7.626, 6.663], [5.594, 5.699, 6.004]], "Ti": [[2.293, 2.557, 7.241], [2.865, 5.314, 7.722]]}}, "run_times": ["a learned potential's quench at 7 K/ps in LAMMPS, 4 melts to a run, 4 runs (400 to 402 atoms): 5,813 to 5,978 s each on 4 vCPUs (AMD EPYC).", "a learned potential's quench of 6 small cells in LAMMPS (80 atoms): 240 s on 4 vCPUs (AMD EPYC).", "r²SCAN relaxation, 6 runs (80 atoms): 26 to 74 s each on 16 vCPUs (AMD EPYC, Intel Xeon).", "r²SCAN single point, 6 runs (80 atoms): 7 to 11 s each on 16 vCPUs (AMD EPYC, Intel Xeon).", "HSE06 single point, 6 runs (80 atoms): 15 to 43 s each on 16 vCPUs (AMD EPYC, Intel Xeon)."]}